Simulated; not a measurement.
{"series": "Adsorption of AlMe3 on metals with adsorbed O", "what_changes": "the metal, with its usual cover of O", "about": "These values are gathered from the members' own records, and the series may have further members that aren't given here. A pair of members is compared in the methods that have both. The methods disagree on it if two put it in opposite orders, each by more than any stated margin, and it's otherwise too close to tell if one is within that margin. Signs are counted likewise. A percentage is null where the mean size is within the margin. Agreement between methods doesn't show that they're right.", "quantities": [{"quantity": "adsorption energy, in eV", "methods_and_checks": ["Plane-wave PAW DFT, with one adsorbate in a periodic slab's cell. A learned potential proposed the poses, r²SCAN+rVV10 relaxed the best, and the other functionals took its lowest structure, which they relaxed again on metals and left as it was elsewhere, so another form may be lower in them. Each value is for the lowest structure found in which the adsorbate stays whole, counted from the clean slab and the free adsorbate, and is negative for binding. A member that reacted in every start, or in effect in its lowest structure, is missing. Reactions weren't searched for and no barrier was calculated, so a member with no remark on a lower product may be only metastable too. Members can also differ in their cell, as each one's coverage shows, and unlike surfaces in their slab's thickness and in how fully they're ended."], "members": [{"member": "Mo(110), with half a layer of O in threefold hollows (2×1)", "note": "0.9 per nm²; Al bonded to the surface's O at 1.85 Å; counted from the monomer, though its vapour can be largely dimers; the search also met a lower product of a reaction, at -2.70 eV in r²SCAN+rVV10; its class is unchecked against measurements", "r²SCAN+rVV10": -1.51, "rev-vdW-DF2": -1.26}, {"member": "Ru(0001), with a quarter layer of O in hcp hollows (2×2)", "note": "1.0 per nm²; Al bonded to the surface's Ru at 2.61 Å, with 1 Al–C bond much stretched; counted from the monomer, though its vapour can be largely dimers; the search also met a lower product of a reaction, at -2.34 eV in r²SCAN+rVV10; its class is unchecked against measurements; its own record has a doubt", "r²SCAN+rVV10": -1.83}, {"member": "W(110), with half a layer of O in threefold hollows (2×1)", "note": "0.9 per nm²; C bonded to the surface's W at 2.30 Å; counted from the monomer, though its vapour can be largely dimers; the search also met a lower product of a reaction, at -2.45 eV in r²SCAN+rVV10; its class is unchecked against measurements; its own record has a doubt", "r²SCAN+rVV10": -1.35}, {"member": "Pt(111), with a quarter layer of O in fcc hollows (2×2)", "note": "0.9 per nm²; Al partly bonded to the surface's Pt at 3.14 Å; counted from the monomer, though its vapour can be largely dimers; the search also met a lower product of a reaction, at -4.02 eV in r²SCAN+rVV10; its class is unchecked against measurements", "r²SCAN+rVV10": -0.96, "rev-vdW-DF2": -0.73, "vdW-DF2": -0.57}], "agreement": {"margin": 0.05, "all methods": {"on_each_member's_sign": {"agree": 2, "disagree": 0}, "on_each_pair's_order": {"agree": 1, "disagree": 0}}, "rev-vdW-DF2 against r²SCAN+rVV10": {"on_each_member's_sign": {"agree": 2, "disagree": 0}, "on_each_pair's_order": {"agree": 1, "disagree": 0}, "mean_difference": 0.24, "mean_absolute_difference_as_percent_of_the_mean_size": 19.4, "mean_absolute_difference_in_changes_between_members_as_percent_of_their_mean_size": 3.6}}}]}